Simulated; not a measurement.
{"material": "I4mm Pb₂ZrTiO₆(110) [perovskite (100)] on P-3m1 SrMg₂Sb₂(0001)", "family": "junctions of semiconductors and insulators", "design": {"substrate": "SrMg2Sb2", "film": "Pb2ZrTiO6", "fit": 1}, "method": "One abrupt interface between two stoichiometric slabs in vacuum, at 0 K, with the film strained to the substrate. Indices are on the axes of each space group's standard setting. Each crystal was relaxed beforehand in r²SCAN+rVV10 in VASP. The learned potential PET-MAD ranked its faces and endings, and with D3 chose the arrangement, and but for magnetic metals and some other magnets set the film's thinning and inner displacements and each slab's far face, which DFT holds as they are. r²SCAN+rVV10 in our DFT code (PAW, 480 eV, dipole correction) relaxed up to 6 Å on each side of the interface, and the same atoms of each slab alone, for up to three pairs of endings. The values are those of the pair with the highest work of separation less the cost of its two cuts, which is the potential's less what the bare slabs gain in DFT. Band edges are those of the unstrained bulk crystals in HSE06, plus any spin–orbit shift, lined up by the atoms' potentials in each slab's middle, and followed to the interface along any field there. The spin–orbit shifts of Pb₂ZrTiO₆ are HSE06's own, on that build. They're how far the whole zone's edges move, against the mean potential, when the coupling is turned on. The spin–orbit shifts of SrMg₂Sb₂ are from r²SCAN in VASP.", "check_against_measurements": {"summary": "The valence offsets were compared with published measurements on 103 pairs, whatever face was measured, and the conduction offsets on 40, many of them derived from measured gaps. They were 0.91 and 0.93 eV off (root mean square). Half of the valence offsets were within 0.38 eV, but 19 missed by over 1 eV, and the worst by 3.9 eV. Sorted afterwards, those with a face that is said to be made neutral by a partly filled plane, or with a warning of a field, did no better than predicting no change, and those with a gap of over 6 eV were about 1.2 eV off. The work and the dipole are unchecked. About a fifth of the library was added after this comparison: most of its magnets, ordered alloys and semimetals, every crystal of over 24 atoms, and those with Pr, Nd or a noble gas.", "properties": {"valence offset": {"bar": "missed, with a mean error in a change of 0.92 eV, against a bar of 0.35 and 1.76 for predicting no change", "least_change_taken_as_resolved": "0.95 eV"}, "conduction offset": {"bar": "missed, with a mean error in a change of 0.70 eV, against a bar of 0.35 and 1.42 for predicting no change", "least_change_taken_as_resolved": "0.95 eV"}}}, "known_limit": "Our DFT code often warns that a k-mesh, which is shifted off Γ, lacks the crystal's symmetry. For 107 bulk crystals with that warning, the HSE06 gaps were within 0.1 eV of VASP's. Its effect on the slabs is untested.", "warnings": ["Pb₂ZrTiO₆ is a small ordered cell, which stands for a crystal whose mixed atoms are usually disordered. Its gap and band edges may differ from a random one's by a few tenths of an eV.", "Nothing tests how far the two crystals would react in time, or whether this interface could be grown. Other faces, endings or oxygen contents can give very different values."], "caution": "Some of these results are doubtful; see the notes after them.", "substrate": {"formula": "SrMg2Sb2", "space_group": "P-3m1", "lattice_lengths_A": [4.714, 4.714, 7.824], "face": "(0001)", "cells_in_the_ending": 1, "outer_planes_before_relaxing": "Mg, Sb at 0.9 Å, Sr at 2.9 Å", "on_the_relaxed_bare_face": "each element's outermost atom lies at a depth of 0.0 Å for Mg, 0.6 Å for Sb and 2.7 Å for Sr", "hse06_gap_eV": 1.29, "r2scan_rvv10_gap_without_spin_orbit_coupling_eV": 1.3, "spin_orbit_coupling_included": true, "bare_ionisation_energy_eV": 4.08, "bare_electron_affinity_eV": 2.78}, "film": {"formula": "Pb2ZrTiO6", "space_group": "I4mm", "lattice_lengths_A": [5.683, 5.683, 8.287], "face": "(110)", "cells_in_the_ending": 1, "outer_planes_before_relaxing": "ZrTiO₄, Pb₂O₂ at 2.0 Å", "on_the_relaxed_bare_face": "each element's outermost atom lies at a depth of 0.0 Å for O, 0.4 Å for Zr, 0.4 Å for Ti and 1.9 Å for Pb", "note": "The lattice lengths are the unstrained crystal's, and the bare levels the strained film's.", "hse06_gap_eV": 3.11, "r2scan_rvv10_gap_without_spin_orbit_coupling_eV": 2.58, "spin_orbit_coupling_included": true, "bare_ionisation_energy_eV": 5.9, "bare_electron_affinity_eV": 2.79}, "fit": "3 cells of Pb₂ZrTiO₆(110) on 5 of SrMg₂Sb₂(0001), with [001] along [1-100], in 96.2 Å² and 225 atoms; the film is strained by −1.5% and −2.2% in the plane and +2.6% along its normal", "values": {"valence_offset_eV": -2.75, "conduction_offset_eV": -0.93, "work_of_separation_J_per_m2": 1.29, "shortest_distance_across_A": 2.05, "interface_dipole_eV": -0.92, "alignment": "staggered (type II), with the lower conduction edge in Pb₂ZrTiO₆ and the higher valence edge in SrMg₂Sb₂"}, "standard_errors": {"valence_offset_eV": 0.2, "conduction_offset_eV": 0.2, "interface_dipole_eV": 0.2}, "definitions": {"valence_offset_eV": "The film's valence edge less the substrate's.", "conduction_offset_eV": "The film's conduction edge less the substrate's.", "work_of_separation_J_per_m2": "The energy to part the interface into two relaxed slabs, with the film still strained.", "shortest_distance_across_A": "The shortest distance between an atom of the substrate and one of the film.", "interface_dipole_eV": "How far joining raises the film's levels against the substrate's, from where a common vacuum level puts them.", "standard_errors": "Rough allowances for tied endings, a field in a slab, charge in r²SCAN's bands or a semimetal's gap on the k-mesh. They aren't statistical, and leave out the method's own error."}, "search": ["the learned potential PET-MAD, with D3's dispersion, relaxed 32 placings of 2 pairs of endings, and has a work of separation of 1.37 J/m² for this one", "SrMg₂Sb₂ ends, before relaxing and in one cell of its face, in Mg, Sb at 0.9 Å, Sr at 2.9 Å", "Pb₂ZrTiO₆ ends, before relaxing and in one cell of its face, in ZrTiO₄, Pb₂O₂ at 2.0 Å", "Pb₂ZrTiO₆'s indices are on its ordered cell's axes, and its (110) is the (100) face of its parent perovskite"], "other_endings": ["in the same DFT with Pb₂ZrTiO₆ ending in Pb₂O₂, ZrTiO₄ at 2.1 Å, which ranks 0.32 J/m² behind: valence offset −1.92 eV, conduction offset −0.10 eV, dipole −0.59 eV and work of separation 0.97 J/m², with a bare ionisation energy of 5.40 eV for Pb₂ZrTiO₆ and O–Mg nearest across (its joined cell's furthest atom, of Mg, moved 2.32 Å; less sure, for a field in a slab, a rearranged joined cell and the start of a reaction or of mixing)"], "bonding": "shortest distance across 2.05 Å (O–Mg, the film's atom first); contacts within 1.17 times their covalent radii and 0.7 Å of both atoms' shortest: O–Mg 13.5 per nm² at 2.05–2.38 Å, Ti–Sb 3.1 per nm² at 2.83–3.27 Å, Zr–Sb 3.1 per nm² at 2.95–3.11 Å", "structure": {"cell_A": [[0.0, 8.164, 0.0], [-11.784, -4.082, 0.0], [0.0, 0.0, 56.0]], "symbols": "Mg Sb Sr Sb Mg Mg Sb Sr Sb Mg Mg Sb Sr Sb Mg Mg Sb Sr Sb Mg Mg Sb Sr Sb Mg Mg Sb Sr Sb Mg Mg Sb Sr Sb Mg Mg Sb Sr Sb Mg Mg Sb Sr Sb Mg Mg Sb Sr Sb Mg Mg Sb Sr Sb Mg Mg Sb Sr Sb Mg Mg Sb Sr Sb Mg Mg Sb Sr Sb Mg Mg Sb Sr Sb Mg O Pb Pb O Zr Ti O O O O O Pb Pb O Zr Ti O O O O O Pb Pb O Zr Ti O O O O O Pb Pb O Zr Ti O O O O O Pb Pb O Zr Ti O O O O O Pb Pb O Zr Ti O O O O O Pb Pb O Zr Ti O O O O O Pb Pb O Zr Ti O O O O O Pb Pb O Zr Ti O O O O O Pb Pb O Zr Ti O O O O O Pb Pb O Zr Ti O O O O O Pb Pb O Zr Ti O O O O O Pb Pb O Zr Ti O O O O O Pb Pb O Zr Ti O O O O O Pb Pb O Zr Ti O O O O", "substrate_atoms": 75, "positions_from_the_learned_potential_A": [[-7.07, 1.36, 7.23], [-9.43, 2.72, 7.79], [-9.42, 0.0, 9.89], [-7.07, 1.36, 11.88], [-9.43, 2.72, 12.78], [-7.07, 1.36, 14.78], [-9.43, 2.72, 15.68], [-9.43, 0.0, 17.69], [-7.07, 1.36, 19.71], [-9.43, 2.72, 20.6], [-7.07, 1.36, 22.61], [-9.43, 2.72, 23.5], [-9.44, 0.06, 25.66], [-7.0, 1.28, 27.73], [-11.04, 3.55, 28.98], [-2.36, 1.36, 7.23], [-4.72, 2.72, 7.79], [-4.71, 0.0, 9.89], [-2.36, 1.36, 11.88], [-4.71, 2.72, 12.78], [-2.36, 1.36, 14.78], [-4.71, 2.72, 15.68], [-4.71, 0.0, 17.69], [-2.36, 1.36, 19.71], [-4.71, 2.72, 20.6], [-2.36, 1.36, 22.61], [-4.71, 2.72, 23.5], [-4.7, 0.01, 25.55], [-2.16, 1.36, 27.37], [-4.49, 2.76, 28.18], [-4.72, 5.45, 7.23], [-7.07, -1.36, 7.79], [-7.07, 4.08, 9.89], [-4.71, 5.44, 11.88], [-7.07, -1.36, 12.78], [-4.71, 5.44, 14.78], [-7.07, -1.36, 15.68], [-7.07, 4.08, 17.69], [-4.71, 5.44, 19.71], [-7.07, -1.36, 20.6], [-4.71, 5.44, 22.61], [-7.07, -1.36, 23.5], [-7.13, 4.04, 25.6], [-4.79, 5.47, 27.37], [-7.07, -1.37, 28.8], [-9.43, -2.72, 7.23], [-0.0, 2.72, 7.79], [-11.78, -4.08, 9.89], [-9.43, -2.72, 11.88], [-0.0, 2.72, 12.78], [-9.43, -2.72, 14.78], [-0.0, 2.72, 15.68], [0.0, 0.0, 17.69], [-9.43, -2.72, 19.71], [-0.0, 2.72, 20.6], [-9.43, -2.72, 22.61], [-0.0, 2.72, 23.5], [-11.75, 4.08, 25.47], [-9.41, -2.68, 27.43], [-11.25, -0.99, 28.89], [-0.0, 5.45, 7.23], [-2.36, 6.81, 7.79], [-2.35, 4.08, 9.89], [-0.0, 5.44, 11.88], [-2.36, 6.8, 12.78], [-0.0, 5.44, 14.78], [-2.36, 6.8, 15.68], [-2.36, 4.08, 17.69], [-0.0, 5.44, 19.71], [-2.36, 6.8, 20.6], [-0.0, 5.44, 22.61], [-2.36, 6.8, 23.5], [-2.35, 4.08, 25.49], [-0.22, 5.49, 27.44], [-2.76, 7.07, 28.83], [-5.32, 4.94, 48.73], [-6.98, -0.52, 48.6], [-3.16, -0.53, 48.77], [-4.98, 0.93, 48.62], [-5.14, 5.25, 46.73], [-5.07, 1.22, 46.77], [-5.6, -0.97, 46.74], [-4.71, 3.01, 46.7], [-7.02, 1.31, 46.87], [-3.23, 0.5, 46.66], [-5.15, 0.9, 44.72], [-3.11, -0.69, 44.57], [-6.96, -0.74, 44.64], [-5.21, 5.06, 44.6], [-5.12, 1.19, 42.62], [-5.11, 5.26, 42.63], [-5.22, 3.15, 42.62], [-5.19, -1.07, 42.62], [-3.12, 0.91, 42.61], [-7.18, 0.91, 42.62], [-5.18, 5.04, 40.61], [-6.99, -0.67, 40.54], [-3.05, -0.67, 40.6], [-5.19, 0.96, 40.51], [-5.12, 5.27, 38.5], [-5.11, 1.18, 38.5], [-5.22, -0.94, 38.49], [-5.19, 3.01, 38.5], [-7.05, 0.91, 38.49], [-3.25, 0.91, 38.5], [-5.18, 0.96, 36.49], [-3.06, -0.67, 36.41], [-6.98, -0.67, 36.48], [-5.19, 5.04, 36.39], [-5.13, 1.11, 34.43], [-5.14, 5.28, 34.41], [-5.07, 3.12, 34.28], [-5.21, -1.07, 34.42], [-3.12, 0.87, 34.48], [-7.17, 1.1, 34.3], [-5.13, 5.04, 32.37], [-7.17, -0.83, 32.27], [-3.08, -0.79, 32.43], [-4.87, 0.96, 32.34], [-5.04, 5.02, 30.31], [-5.21, 0.92, 30.49], [-5.62, -0.98, 30.34], [-4.84, 2.94, 30.19], [-7.07, 1.22, 31.03], [-3.35, 0.42, 30.24], [-9.24, 0.85, 48.73], [-10.91, 3.56, 48.6], [-7.09, 3.55, 48.77], [-8.91, 5.02, 48.62], [-9.06, 1.17, 46.73], [-8.99, -2.86, 46.77], [-9.53, 3.11, 46.74], [-8.63, -1.07, 46.7], [-10.95, -2.77, 46.87], [-7.15, 4.58, 46.66], [-9.08, 4.98, 44.72], [-7.04, 3.39, 44.57], [-10.89, 3.34, 44.64], [-9.14, 0.98, 44.6], [-9.05, -2.9, 42.62], [-9.04, 1.18, 42.63], [-9.14, -0.94, 42.62], [-9.12, 3.01, 42.62], [-7.05, 4.99, 42.61], [-11.11, -3.17, 42.62], [-9.11, 0.96, 40.61], [-10.92, 3.41, 40.54], [-6.98, 3.41, 40.6], [-9.11, -3.12, 40.51], [-9.05, 1.19, 38.5], [-9.04, -2.9, 38.5], [-9.14, 3.15, 38.49], [-9.12, -1.07, 38.5], [-10.98, -3.17, 38.49], [-7.18, 5.0, 38.5], [-9.11, -3.13, 36.49], [-6.99, 3.41, 36.41], [-10.91, 3.41, 36.48], [-9.11, 0.96, 36.39], [-9.07, -2.88, 34.41], [-9.07, 1.18, 34.37], [-9.01, -0.91, 34.38], [-9.18, 3.05, 34.35], [-7.04, 4.94, 34.41], [-11.11, -3.05, 34.38], [-9.29, 1.08, 32.41], [-10.91, 3.28, 32.39], [-7.07, 3.26, 32.52], [-9.11, -3.1, 32.26], [-8.93, 1.2, 30.18], [-8.97, -2.96, 30.32], [-9.47, 3.17, 30.25], [-8.66, -1.03, 30.32], [-11.11, -2.75, 30.16], [-7.16, 4.92, 30.21], [-1.39, 0.85, 48.73], [-3.05, 3.56, 48.6], [-11.01, -0.53, 48.77], [-1.05, 5.02, 48.62], [-1.21, 1.17, 46.73], [-1.14, 5.3, 46.77], [-1.67, 3.11, 46.74], [-0.78, 7.09, 46.7], [-3.09, 5.39, 46.87], [-11.08, 0.5, 46.66], [-1.23, 4.98, 44.72], [-10.96, -0.69, 44.57], [-3.03, 3.34, 44.64], [-1.28, 0.98, 44.6], [-1.19, 5.27, 42.62], [-1.18, 1.18, 42.63], [-1.29, 7.23, 42.62], [-1.27, 3.01, 42.62], [-10.98, 0.91, 42.61], [-3.25, 5.0, 42.62], [-1.25, 0.96, 40.61], [-3.06, 3.41, 40.54], [-10.91, -0.67, 40.6], [-1.26, 5.04, 40.51], [-1.19, 1.19, 38.5], [-1.18, 5.26, 38.5], [-1.29, 3.15, 38.49], [-1.27, 7.09, 38.5], [-3.12, 4.99, 38.49], [-11.11, 0.91, 38.5], [-1.25, 5.04, 36.49], [-10.92, -0.67, 36.41], [-3.05, 3.41, 36.48], [-1.26, 0.96, 36.39], [-1.18, 5.28, 34.42], [-1.2, 1.18, 34.43], [-1.18, 7.24, 34.38], [-1.36, 3.04, 34.38], [-10.98, 0.86, 34.48], [-3.24, 5.07, 34.36], [-1.43, 1.04, 32.39], [-3.23, 3.26, 32.64], [-10.93, -0.66, 32.35], [-1.02, 5.16, 32.28], [-1.39, 1.22, 30.36], [-1.14, 5.15, 30.37], [-1.33, 3.26, 30.24], [-0.91, 7.23, 30.19], [-3.0, 5.52, 30.27], [-10.9, 0.56, 30.3]], "relaxed_positions_A": [[-7.07, 1.36, 7.23], [-9.43, 2.72, 7.79], [-9.42, 0.0, 9.89], [-7.07, 1.36, 11.88], [-9.43, 2.72, 12.78], [-7.07, 1.36, 14.78], [-9.43, 2.72, 15.68], [-9.43, 0.0, 17.69], [-7.07, 1.36, 19.71], [-9.43, 2.72, 20.6], [-7.07, 1.36, 22.61], [-9.43, 2.72, 23.5], [-9.44, 0.04, 25.61], [-6.99, 1.31, 27.77], [-11.05, 3.57, 29.0], [-2.36, 1.36, 7.23], [-4.72, 2.72, 7.79], [-4.71, 0.0, 9.89], [-2.36, 1.36, 11.88], [-4.71, 2.72, 12.78], [-2.36, 1.36, 14.78], [-4.71, 2.72, 15.68], [-4.71, 0.0, 17.69], [-2.36, 1.36, 19.71], [-4.71, 2.72, 20.6], [-2.36, 1.36, 22.61], [-4.71, 2.72, 23.5], [-4.69, -0.01, 25.52], [-2.1, 1.38, 27.42], [-4.46, 2.75, 28.21], [-4.72, 5.45, 7.23], [-7.07, -1.36, 7.79], [-7.07, 4.08, 9.89], [-4.71, 5.44, 11.88], [-7.07, -1.36, 12.78], [-4.71, 5.44, 14.78], [-7.07, -1.36, 15.68], [-7.07, 4.08, 17.69], [-4.71, 5.44, 19.71], [-7.07, -1.36, 20.6], [-4.71, 5.44, 22.61], [-7.07, -1.36, 23.5], [-7.11, 4.03, 25.52], [-4.8, 5.45, 27.4], [-7.06, -1.35, 28.81], [-9.43, -2.72, 7.23], [-0.0, 2.72, 7.79], [-11.78, -4.08, 9.89], [-9.43, -2.72, 11.88], [0.0, 2.72, 12.78], [-9.43, -2.72, 14.78], [0.0, 2.72, 15.68], [0.0, 0.0, 17.69], [-9.43, -2.72, 19.71], [0.0, 2.72, 20.6], [-9.43, -2.72, 22.61], [0.0, 2.72, 23.5], [-11.75, 4.07, 25.43], [-9.35, -2.71, 27.47], [-11.32, -1.0, 28.9], [-0.0, 5.45, 7.23], [-2.36, 6.81, 7.79], [-2.35, 4.08, 9.89], [0.0, 5.44, 11.88], [-2.36, 6.8, 12.78], [0.0, 5.44, 14.78], [-2.36, 6.8, 15.68], [-2.36, 4.08, 17.69], [0.0, 5.44, 19.71], [-2.36, 6.8, 20.6], [0.0, 5.44, 22.61], [-2.36, 6.8, 23.5], [-2.34, 4.08, 25.45], [-0.24, 5.49, 27.49], [-2.78, 7.07, 28.85], [-5.33, 4.94, 48.75], [-7.0, -0.51, 48.63], [-3.17, -0.52, 48.79], [-4.99, 0.94, 48.64], [-5.15, 5.26, 46.75], [-5.08, 1.23, 46.8], [-5.62, -0.96, 46.77], [-4.72, 3.02, 46.72], [-7.03, 1.32, 46.89], [-3.24, 0.51, 46.68], [-5.17, 0.91, 44.74], [-3.12, -0.68, 44.59], [-6.98, -0.73, 44.66], [-5.23, 5.07, 44.63], [-5.14, 1.19, 42.65], [-5.12, 5.27, 42.65], [-5.23, 3.15, 42.64], [-5.21, -1.06, 42.64], [-3.14, 0.92, 42.64], [-7.2, 0.92, 42.64], [-5.19, 5.05, 40.63], [-7.01, -0.66, 40.56], [-3.07, -0.66, 40.62], [-5.2, 0.97, 40.53], [-5.14, 5.28, 38.52], [-5.12, 1.19, 38.53], [-5.23, -0.93, 38.52], [-5.21, 3.02, 38.52], [-7.06, 0.92, 38.51], [-3.27, 0.92, 38.52], [-5.19, 0.96, 36.51], [-3.08, -0.66, 36.44], [-7.0, -0.66, 36.5], [-5.2, 5.05, 36.41], [-5.15, 1.14, 34.44], [-5.15, 5.28, 34.42], [-5.0, 3.14, 34.34], [-5.27, -1.06, 34.44], [-3.14, 0.82, 34.54], [-7.19, 1.15, 34.35], [-5.14, 5.05, 32.4], [-7.16, -0.85, 32.28], [-3.12, -0.78, 32.44], [-4.86, 0.99, 32.36], [-5.06, 5.05, 30.31], [-5.23, 0.96, 30.5], [-5.63, -0.98, 30.35], [-4.83, 2.93, 30.21], [-7.07, 1.22, 31.06], [-3.37, 0.42, 30.26], [-9.26, 0.86, 48.75], [-10.93, 3.57, 48.63], [-7.1, 3.56, 48.79], [-8.92, 5.02, 48.64], [-9.08, 1.18, 46.75], [-9.01, -2.86, 46.8], [-9.55, 3.12, 46.77], [-8.65, -1.06, 46.72], [-10.96, -2.76, 46.89], [-7.17, 4.59, 46.68], [-9.1, 4.99, 44.74], [-7.05, 3.4, 44.59], [-10.9, 3.35, 44.66], [-9.15, 0.99, 44.63], [-9.06, -2.89, 42.65], [-9.05, 1.19, 42.65], [-9.16, -0.93, 42.64], [-9.14, 3.02, 42.64], [-7.06, 5.0, 42.64], [-11.12, -3.16, 42.64], [-9.12, 0.96, 40.63], [-10.93, 3.42, 40.56], [-7.0, 3.42, 40.62], [-9.13, -3.12, 40.53], [-9.06, 1.19, 38.52], [-9.05, -2.9, 38.53], [-9.16, 3.15, 38.52], [-9.14, -1.06, 38.52], [-10.99, -3.16, 38.51], [-7.2, 5.0, 38.52], [-9.12, -3.12, 36.51], [-7.01, 3.42, 36.44], [-10.92, 3.42, 36.5], [-9.13, 0.97, 36.41], [-9.09, -2.87, 34.4], [-9.08, 1.19, 34.38], [-8.97, -0.9, 34.4], [-9.25, 3.05, 34.42], [-7.05, 4.89, 34.45], [-11.13, -2.98, 34.44], [-9.31, 1.12, 32.43], [-10.93, 3.27, 32.37], [-7.12, 3.34, 32.44], [-9.1, -3.13, 32.29], [-8.94, 1.19, 30.2], [-8.99, -2.94, 30.27], [-9.48, 3.16, 30.25], [-8.63, -1.03, 30.33], [-11.12, -2.73, 30.17], [-7.15, 4.91, 30.24], [-1.4, 0.86, 48.75], [-3.07, 3.57, 48.63], [-11.03, -0.52, 48.79], [-1.07, 5.02, 48.64], [-1.22, 1.18, 46.75], [-1.15, 5.31, 46.8], [-1.69, 3.12, 46.77], [-0.79, 7.1, 46.72], [-3.11, 5.4, 46.89], [-11.1, 0.51, 46.68], [-1.24, 4.99, 44.74], [-10.98, -0.68, 44.59], [-3.05, 3.35, 44.66], [-1.3, 0.99, 44.63], [-1.21, 5.28, 42.65], [-1.2, 1.19, 42.65], [-1.3, 7.24, 42.64], [-1.28, 3.02, 42.64], [-10.99, 0.92, 42.64], [-3.27, 5.0, 42.64], [-1.27, 0.96, 40.63], [-3.08, 3.42, 40.56], [-10.92, -0.66, 40.62], [-1.27, 5.05, 40.53], [-1.21, 1.19, 38.52], [-1.2, 5.27, 38.53], [-1.3, 3.15, 38.52], [-1.28, 7.1, 38.52], [-3.14, 5.0, 38.51], [-11.12, 0.92, 38.52], [-1.27, 5.05, 36.51], [-10.93, -0.66, 36.44], [-3.07, 3.42, 36.5], [-1.27, 0.97, 36.41], [-1.19, 5.29, 34.43], [-1.22, 1.19, 34.43], [-1.14, 7.26, 34.4], [-1.43, 3.04, 34.41], [-11.0, 0.81, 34.52], [-3.25, 5.14, 34.39], [-1.48, 1.07, 32.44], [-3.24, 3.27, 32.64], [-10.96, -0.65, 32.35], [-0.99, 5.17, 32.3], [-1.4, 1.22, 30.39], [-1.14, 5.17, 30.37], [-1.34, 3.27, 30.28], [-0.9, 7.25, 30.24], [-2.99, 5.54, 30.29], [-10.89, 0.53, 30.32]], "largest_force_eV_per_A": 0.057}, "notes_on_the_results": {"warnings": ["The slab of Pb₂ZrTiO₆ carries a field, by which its levels are put 0.31 eV higher at the interface than in its middle. The values are less sure for that.", "In r²SCAN's narrower gaps the two crystals' bands overlap, so charge that passes between them may make the offsets too small.", "The joined cell has rearranged, moving an atom of Mg in SrMg₂Sb₂ by 1.9 Å, and another search could end elsewhere.", "The comparison with measurements had no search of the whole zone, and took every spin–orbit shift from r²SCAN, so it doesn't test how the edges of Pb₂ZrTiO₆ are found here."]}, "run_times": ["structure search with the learned potential PET-MAD and D3 (225 atoms): 743 s on 16 vCPUs (AMD EPYC).", "r²SCAN+rVV10 potentials and edges of a bulk crystal in our DFT code, 2 runs (5 to 10 atoms): 6 to 7 s each on 16 vCPUs (AMD EPYC).", "HSE06 band edges of a bulk crystal in our DFT code, 2 runs (5 to 10 atoms): 12 to 39 s each on 16 vCPUs (AMD EPYC, Intel Xeon).", "r²SCAN+rVV10 relaxation of a slab in our DFT code, 5 runs (75 to 225 atoms): 33 to 1,222 s each on 16 vCPUs (AMD EPYC, Intel Xeon).", "r²SCAN+rVV10 single point of a slab in our DFT code, 5 runs (75 to 225 atoms): 95 to 1,047 s each on 16 vCPUs (AMD EPYC, Intel Xeon).", "HSE06 band edges of SrMg₂Sb₂, at listed points and over the zone, in our DFT code (5 atoms): 20 s on 16 vCPUs (Intel Xeon).", "HSE06 band edges of Pb₂ZrTiO₆, at listed points and over the zone, in our DFT code (10 atoms): 21 s on 16 vCPUs (AMD EPYC).", "HSE06 band edges of Pb₂ZrTiO₆ over the zone, without and with spin–orbit coupling, each started from r²SCAN, in our DFT code (10 atoms): 351 s on 16 vCPUs (Intel Xeon)."]}